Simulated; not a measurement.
{"formula": "Fr2K(CO3)2", "space_group": "C2/m", "property": "Bader charges", "method": {"name": "r²SCAN, with Bader's analysis of the density", "program": "our DFT code", "known_error": "In our tests on over 100 crystals, our DFT code's and VASP's mean charges of an element differed by 0.01 e in the median, and by about 0.3 e at most, in perchlorates, where our DFT code's match a calculation with all the electrons."}, "notes": ["A Bader charge is not an oxidation state: in a salt it's usually smaller, and in an alloy it also counts how the atoms share the space.", "Our own script averages the atoms' charges, and gives any maximum of the density on a bond between two like atoms of a non-metal or metalloid to those atoms.", "Electrons between the atoms, as in an electride, count as an atom's unless the density has a maximum there.", "The values leave out spin–orbit coupling.", "The remaining notes are on the crystal's structure and ground state.", "Nearly all the compounds of Fr from which the hull is built are copies of like elements' compounds, so a missing competing phase is likelier than usual.", "Without a U, r²SCAN can turn an insulating oxide or halide with moments into a metal.", "r²SCAN can give a metal moments that are too large, or that the real one lacks, and can choose the wrong order."], "caution": "The crystal's structure or ground state is in some doubt; see the notes after the results.", "structure": {"cell": {"a": 10.762, "b": 6.195, "c": 7.171, "beta": 120.01}, "sites": [["Fr", "4i", 0.2223, 0, 0.6696], ["K", "2a", 0, 0, 0], ["C", "4i", 0.412, 0, 0.2324], ["O", "4i", 0.2909, 0, 0.2261], ["O", "8j", 0.0283, 0.3209, 0.7671]], "relaxed_in": "r²SCAN", "starting_structure": "a guess, made by putting other elements into another crystal's structure, with its cell estimated from like compounds, by learned potentials and a fit to DFT's volumes"}, "values": {"mean_charges_e": {"Fr": 0.91, "K": 0.89, "C": 2.37, "O": -1.24}, "mean_basin_volumes_Å3": {"Fr": 38.6, "K": 19.4, "C": 3.1, "O": 17.4}}, "ground_state": {"method": "r²SCAN", "program": "our DFT code", "energy_above_hull_meV_per_atom": 11, "magnetic_order": "ferromagnetic", "kind_of_order_is_decided_in_this_method": false}, "notes_on_the_results": {"notes": ["The remaining notes are on the crystal's structure and ground state.", "The crystal's structure is within 0.1 Å of space group R-3m.", "The magnetic order is undecided, since a rougher run with opposed spins, which are slight within the atomic spheres, ended near or below parallel spins and wasn't followed up.", "The ground state's Fermi level lies less than 0.1 eV above a gap of about 0.6 eV, with 1 electron between them for every 11 atoms, and about 0.1 eV below a gap of about 4.5 eV, with 1 hole between them for every 11 atoms."]}, "run_times": {"this_property": ["Our DFT code, r²SCAN single point with Bader charges (11 atoms, 448 k-points, spin-polarised): 89 s on 16 vCPUs (Intel Xeon)."]}}